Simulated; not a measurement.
{"film": "amorphous In–Ga–Zn oxide (In:Ga:Zn = 2:1:1)", "defect": "an added O₂ molecule", "series": "O₂ molecules in amorphous In–Ga–Zn oxide (In:Ga:Zn = 2:1:1), from site to site", "method": "Plane-wave PAW DFT in our DFT code, at the one k-point (¼, ¼, ¼) and at the film's own fixed lattice. r²SCAN found the structures, with the middle of a smooth cutoff at 330 eV in the searches and then at 540 eV. HSE06, DD-PBE0 and HISS are single points at those structures, at 510 eV. DD-PBE0 has 1/ε∞ = 0.267 of exact exchange, by the film's calculated ε∞, and HISS is a double range-separated hybrid. An even number of electrons was relaxed without spin, and then tested for a lower magnetic state in r²SCAN, but not in the hybrids. \"HSE06, relaxed\" is no single point, but has each structure converged again in HSE06. At each charge DFT relaxed starting structures about the site. Where a first round of those gave a form of the wanted sort, with an even number of electrons, a learned potential proposed more. The lowest form of that sort was taken, which needn't be the lowest in the cell. Where hops were searched, it then settled, step by step, into any lower minimum that it reaches with its charge kept, either over less than 0.2 eV or, if that minimum is no hop away, by a way no higher than its lowest hop. The film wasn't annealed about it. The two added O stay bonded: as a molecule at 0, a superoxide at −1 and a peroxide at −2. Unlike other even forms, the molecule was relaxed with spin, as a triplet, and has to keep at least 1.4 of its spin of 2 on its own atoms. Two separate added O may lie lower, and so may the charge −4, as two oxide ions. The first starts lay within about 3.5 Å of the chosen O, and were followed wherever they relaxed to. No dispersion correction was added, which would lower a molecule's energy in the film. Its turning and rattling are treated as harmonic vibrations, which is crude in a wide void. A hop moves the defect by over 1.5 Å, or changes which anions are bonded to each other. It keeps its charge all the way, and in r²SCAN has a barrier back of at least 0.15 eV. Ways on which the charge leaves for a band weren't aimed at, and don't count. A hop may only cross the void that it's in, and leaving that can take several times as much, so the lowest doesn't show how mobile it is. It starts beside its cell's widest void, so the barriers to leaving that are probably higher than those between narrower places. Only the triplet's moves to other voids were aimed at, and at most sites only to those in which the molecule has at least 1.6 of its spin. That shuts out narrow voids, and any where it shares its spin with the film's O. A way counts if it keeps 1.4 at every minimum, though it may have less at a saddle. Splitting, or bonding to the film's O as a singlet, may be easier. A hop's barrier is r²SCAN's highest saddle over the start, with no zero-point energy or correction for images. Where it has several, those within 0.1 eV of that one were tested too, and some lower ones, as where its prefactor is large. Its rate adds the waiting time over any of them that lengthens the wait by a quarter or more in some method. An untested one may still be the slowest. A rate is along that one way, and counts no time in any minimum but the start. A hop's end may fall further. A single hop may be undone, so these aren't the activation energies of diffusion. Climbing-image nudged elastic bands (NEBs) ran towards the likeliest neighbouring minima. A saddle was sought at each hump, and any that converged was relaxed down both sides, until saddles, or NEBs with no hump, joined the two ends, or a few rounds had run. The lowest hops found are given, with each sort of end in turn. Rates are from harmonic transition-state theory with quantum modes and no thermal expansion, times Skodje and Truhlar's tunnelling factor for a parabolic barrier. A prefactor is one saddle's rate divided by exp(−barrier/kT), so it includes the zero-point energy, which the barrier leaves out. Every method's rate has r²SCAN's prefactor, in which any other mode within 15 cm⁻¹ of zero counts as 15. The modes are the whole cell's, at the lower cutoff. Structures and charges are r²SCAN's. A way that was still unjoined after a few rounds of NEBs was dropped, unless those put it under every joined hop, in which case more were run. In, Ga and Zn count as bonded to O, F or N within 2.65, 2.35 and 2.5 Å, and to Cl within 0.35 more. Two anions are bonded within 2.1 Å, or 2.3 with Cl. A metal's count of O leaves out an added O₂. Its bond to O is broken or made if it passes that length by 0.15 Å on both sides.", "film's_making": "The film is modelled by 8 cubic, periodic and stoichiometric cells of 171 atoms, with no surface and no hydrogen of their own. A learned potential cooled each from a melt, at 10 K/ps from 1,900 to 700 K, at no pressure. r²SCAN relaxed the cells to zero pressure, though a cube keeps a shear stress of about 1 GPa, and aged them: it put a vacancy (neutral, and +2) or a proton at each O, or a hydride beside each metal atom, relaxed, undid that and relaxed again, and kept any form that was over 0.04 eV lower with no O–O or metal–metal bond. A wider search can still find lower ones. A sputtered or ALD film isn't made so, and its structure may differ.", "known_errors": "At 14 sites of seven such defects in two compositions, r²SCAN's search was repeated with about twice the starts and paths. Two, of F and Cl in an O's place, found lower starts and hadn't ended. Of the others' 14 lowest barriers, eight stayed within 0.05 eV, and six fell, by 3 to 23%, so a lower hop is often missed. Converged again in cells four times as large, in r²SCAN at the lower cutoff, 13 barriers moved by 0.06 eV (root mean square; 4% of their mean), and one of them by about 20%. Another, which moves 26 atoms, didn't converge there. At the same structures, 94 r²SCAN barriers, none of them O₂'s, differed in VASP by 0.05 eV (root mean square; 4% of their mean), and the oxide ion's by 9%. Against the RPA at the same structures, 131 barriers of F, Cl, N₂ and the oxide ion differed by 8% in r²SCAN, 4% in HSE06, 5% in DD-PBE0 and 14% in HISS (root mean squares, over their mean of 1.3 eV). These defects' prefactors weren't tested, and nor was the harmonic approximation.", "lab_check": "We know of no measured barrier or rate that is surely this defect's, so these values are unchecked.", "cell": {"atoms": "In36 Ga18 Zn18 O99", "side_Å": 13.19, "film's_density_g/cm³": 6.1}, "site": "cell 5, site 138, an O that was chosen beside its cell's widest void", "charges": [{"charge": "0", "start": {"it_is": "a triplet O₂ molecule", "bonds": ["O–O at 1.206 Å"], "its_anions": [{"atom": "O", "its_metals_(and_how_many_O_each_has)": "none", "Bader_charge_e": -0.07, "spin": 0.92}, {"atom": "O", "its_metals_(and_how_many_O_each_has)": "none", "Bader_charge_e": 0.02, "spin": 1.0}]}, "other_charges'_lowest_forms,_with_electrons_at_the_conduction_edge": {"−1": {"away_Å": 1.3, "over_this_start,_with_that_move_but_no_barrier_eV": {"r²SCAN": -0.16, "HSE06": -0.18, "DD-PBE0": -0.54, "HISS": -0.51, "HSE06, relaxed": -0.21}}, "−2": {"away_Å": 1.6, "over_this_start,_with_that_move_but_no_barrier_eV": {"r²SCAN": 0.22, "HSE06": 0.1, "DD-PBE0": -0.62, "HISS": -0.59, "HSE06, relaxed": 0.04}}}, "search": "12 relaxations at neighbouring places, 2 NEBs and 2 saddles, some of which may be the same", "hops": "None with a converged saddle, and its charge and spin kept all the way, was found within about 3.5 eV, which doesn't show that there is none.", "notes": ["In r²SCAN, HSE06, DD-PBE0, HISS and relaxed HSE06, another charge's lowest form lies under this one, so it may sooner change its charge in a film that has free electrons. Doing so in place may take more."]}], "note_on_the_runs": "A run of rough relaxations has up to four, with the time of all and the steps of the longest.", "run_times": ["rough r²SCAN relaxations of a search, in our DFT code, 3 runs (173 atoms): 1,859 to 2,244 s each on 8 vCPUs (AMD EPYC, Intel Xeon).", "rough r²SCAN bands, with their saddles and descents, in our DFT code, 2 runs (173 atoms): 1,030 to 6,585 s each on 8 vCPUs (AMD EPYC, Intel Xeon)."]}